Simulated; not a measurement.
{"series": "Diffusion of C along grain boundaries of Ta (bcc)", "what_changes": "the boundary", "about": "These values are gathered from the members' own records, and the series may have further members that aren't given here. A pair of members is compared in the methods that have both. The methods disagree on it if two put it in opposite orders, each by more than any stated margin, and it's otherwise too close to tell if one is within that margin. Signs are counted likewise. A percentage is null where the mean size is within the margin. Agreement between methods doesn't show that they're right.", "quantities": [{"quantity": "activation energy in the easiest direction, in eV", "methods_and_checks": ["r²SCAN forms and saddles in the DFT code, from a learned potential's search, with the other methods as single points on those structures, scaled to their own lattices. They're at 0 K, with one defect in a small periodic cell. Each activation energy counts from the lowest state in its own cell, so a boundary that binds the mover can have a higher one than the crystal and still carry more. H, B, C, N and O were made to travel only as interstitials. This sort missed its lab check, of activation energies in metals. Differences between guests in one metal were off by 0.41 eV, or 148% of their measured size. Differences between metals' self-diffusion were off by 0.50 eV, or 54% of their measured size. Most guests' measurements are of the triple product, which includes segregation, and were compared with the route's top over the guest in the perfect crystal. The median of three of our higher-energy boundaries stood for a polycrystal. Each was taken in its easiest direction, though a real polycrystal needs the harder ones too."], "members": [{"member": "Σ3 (112)[1-10] symmetric tilt boundary", "note": "For C as an interstitial, at the boundary: at its highest point along [1-10] the two sides have sheared by 0.8 Å, which one defect couldn't do to a wide boundary, so that barrier may depend on the cell's width.", "r²SCAN": 2.07, "PBEsol": 2.09, "RPBE": 2.01}, {"member": "Σ3 (111)[1-10] symmetric tilt boundary", "r²SCAN": 2.33, "PBEsol": 2.31, "RPBE": 2.19}, {"member": "Σ5 (310)[001] symmetric tilt boundary", "r²SCAN": 1.93, "PBEsol": 2.02, "RPBE": 1.78}], "agreement": {"margin": 0.05, "all methods": {"on_each_member's_sign": {"agree": 3, "disagree": 0}, "on_each_pair's_order": {"agree": 3, "disagree": 0}}, "PBEsol against r²SCAN": {"on_each_member's_sign": {"agree": 3, "disagree": 0}, "on_each_pair's_order": {"agree": 3, "disagree": 0}, "mean_difference": 0.03, "mean_absolute_difference_as_percent_of_the_mean_size": 2.1, "mean_absolute_difference_in_changes_between_members_as_percent_of_their_mean_size": 27.5}, "RPBE against r²SCAN": {"on_each_member's_sign": {"agree": 3, "disagree": 0}, "on_each_pair's_order": {"agree": 3, "disagree": 0}, "mean_difference": -0.117, "mean_absolute_difference_as_percent_of_the_mean_size": 5.5, "mean_absolute_difference_in_changes_between_members_as_percent_of_their_mean_size": 22.5}}}, {"quantity": "segregation energy of the lowest state, in eV (negative where it's bound)", "methods_and_checks": ["r²SCAN forms and saddles in the DFT code, from a learned potential's search, with the other methods as single points on those structures, scaled to their own lattices. They're at 0 K, with one defect in a small periodic cell. Each activation energy counts from the lowest state in its own cell, so a boundary that binds the mover can have a higher one than the crystal and still carry more. H, B, C, N and O were made to travel only as interstitials. This sort missed its lab check, of activation energies in metals. Differences between guests in one metal were off by 0.41 eV, or 148% of their measured size. Differences between metals' self-diffusion were off by 0.50 eV, or 54% of their measured size. Most guests' measurements are of the triple product, which includes segregation, and were compared with the route's top over the guest in the perfect crystal. The median of three of our higher-energy boundaries stood for a polycrystal. Each was taken in its easiest direction, though a real polycrystal needs the harder ones too."], "members": [{"member": "Σ3 (112)[1-10] symmetric tilt boundary", "note": "For C as an interstitial, at the boundary: at its highest point along [1-10] the two sides have sheared by 0.8 Å, which one defect couldn't do to a wide boundary, so that barrier may depend on the cell's width.", "r²SCAN": -0.49, "PBEsol": -0.52, "RPBE": -0.47}, {"member": "Σ3 (111)[1-10] symmetric tilt boundary", "r²SCAN": -0.81, "PBEsol": -0.85, "RPBE": -0.76}, {"member": "Σ5 (310)[001] symmetric tilt boundary", "r²SCAN": -0.87, "PBEsol": -1.05, "RPBE": -0.8}], "agreement": {"margin": 0.05, "all methods": {"on_each_member's_sign": {"agree": 3, "disagree": 0}, "on_each_pair's_order": {"agree": 2, "disagree": 0, "too_close_to_tell": 1}}, "PBEsol against r²SCAN": {"on_each_member's_sign": {"agree": 3, "disagree": 0}, "on_each_pair's_order": {"agree": 3, "disagree": 0}, "mean_difference": -0.0833, "mean_absolute_difference_as_percent_of_the_mean_size": 11.5, "mean_absolute_difference_in_changes_between_members_as_percent_of_their_mean_size": 39.5}, "RPBE against r²SCAN": {"on_each_member's_sign": {"agree": 3, "disagree": 0}, "on_each_pair's_order": {"agree": 2, "disagree": 0, "too_close_to_tell": 1}, "mean_difference": 0.0467, "mean_absolute_difference_as_percent_of_the_mean_size": 6.5, "mean_absolute_difference_in_changes_between_members_as_percent_of_their_mean_size": 13.2}}}, {"quantity": "activation energy in the easiest direction less the perfect crystal's, in eV", "methods_and_checks": ["r²SCAN forms and saddles in the DFT code, from a learned potential's search, with the other methods as single points on those structures, scaled to their own lattices. They're at 0 K, with one defect in a small periodic cell. Each activation energy counts from the lowest state in its own cell, so a boundary that binds the mover can have a higher one than the crystal and still carry more. H, B, C, N and O were made to travel only as interstitials. This sort missed its lab check, of activation energies in metals. Differences between guests in one metal were off by 0.41 eV, or 148% of their measured size. Differences between metals' self-diffusion were off by 0.50 eV, or 54% of their measured size. Most guests' measurements are of the triple product, which includes segregation, and were compared with the route's top over the guest in the perfect crystal. The median of three of our higher-energy boundaries stood for a polycrystal. Each was taken in its easiest direction, though a real polycrystal needs the harder ones too."], "members": [{"member": "Σ3 (112)[1-10] symmetric tilt boundary", "note": "For C as an interstitial, at the boundary: at its highest point along [1-10] the two sides have sheared by 0.8 Å, which one defect couldn't do to a wide boundary, so that barrier may depend on the cell's width.", "r²SCAN": 0.49, "PBEsol": 0.49, "RPBE": 0.49}, {"member": "Σ3 (111)[1-10] symmetric tilt boundary", "r²SCAN": 0.75, "PBEsol": 0.7, "RPBE": 0.68}, {"member": "Σ5 (310)[001] symmetric tilt boundary", "r²SCAN": 0.35, "PBEsol": 0.41, "RPBE": 0.27}], "agreement": {"margin": 0.05, "all methods": {"on_each_member's_sign": {"agree": 3, "disagree": 0}, "on_each_pair's_order": {"agree": 3, "disagree": 0}}, "PBEsol against r²SCAN": {"on_each_member's_sign": {"agree": 3, "disagree": 0}, "on_each_pair's_order": {"agree": 3, "disagree": 0}, "mean_difference": 0.00333, "mean_absolute_difference_as_percent_of_the_mean_size": 6.9, "mean_absolute_difference_in_changes_between_members_as_percent_of_their_mean_size": 27.5}, "RPBE against r²SCAN": {"on_each_member's_sign": {"agree": 3, "disagree": 0}, "on_each_pair's_order": {"agree": 3, "disagree": 0}, "mean_difference": -0.05, "mean_absolute_difference_as_percent_of_the_mean_size": 9.4, "mean_absolute_difference_in_changes_between_members_as_percent_of_their_mean_size": 20.0}}}, {"quantity": "activation energy of that mover's dilute flux in the easiest direction less the perfect crystal's, in eV (with the segregation energy counted)", "methods_and_checks": ["r²SCAN forms and saddles in the DFT code, from a learned potential's search, with the other methods as single points on those structures, scaled to their own lattices. They're at 0 K, with one defect in a small periodic cell. Each activation energy counts from the lowest state in its own cell, so a boundary that binds the mover can have a higher one than the crystal and still carry more. H, B, C, N and O were made to travel only as interstitials. This sort missed its lab check, of activation energies in metals. Differences between guests in one metal were off by 0.41 eV, or 148% of their measured size. Differences between metals' self-diffusion were off by 0.50 eV, or 54% of their measured size. Most guests' measurements are of the triple product, which includes segregation, and were compared with the route's top over the guest in the perfect crystal. The median of three of our higher-energy boundaries stood for a polycrystal. Each was taken in its easiest direction, though a real polycrystal needs the harder ones too."], "members": [{"member": "Σ3 (112)[1-10] symmetric tilt boundary", "note": "For C as an interstitial, at the boundary: at its highest point along [1-10] the two sides have sheared by 0.8 Å, which one defect couldn't do to a wide boundary, so that barrier may depend on the cell's width.", "r²SCAN": 0.0, "PBEsol": -0.03, "RPBE": 0.02}, {"member": "Σ3 (111)[1-10] symmetric tilt boundary", "r²SCAN": -0.06, "PBEsol": -0.15, "RPBE": -0.08}, {"member": "Σ5 (310)[001] symmetric tilt boundary", "r²SCAN": -0.52, "PBEsol": -0.64, "RPBE": -0.53}], "agreement": {"margin": 0.05, "all methods": {"on_each_member's_sign": {"agree": 2, "disagree": 0, "too_close_to_tell": 1}, "on_each_pair's_order": {"agree": 3, "disagree": 0}}, "PBEsol against r²SCAN": {"on_each_member's_sign": {"agree": 2, "disagree": 0, "too_close_to_tell": 1}, "on_each_pair's_order": {"agree": 3, "disagree": 0}, "mean_difference": -0.08, "mean_absolute_difference_as_percent_of_the_mean_size": 41.4, "mean_absolute_difference_in_changes_between_members_as_percent_of_their_mean_size": 17.3}, "RPBE against r²SCAN": {"on_each_member's_sign": {"agree": 2, "disagree": 0, "too_close_to_tell": 1}, "on_each_pair's_order": {"agree": 3, "disagree": 0}, "mean_difference": -0.00333, "mean_absolute_difference_as_percent_of_the_mean_size": 8.6, "mean_absolute_difference_in_changes_between_members_as_percent_of_their_mean_size": 7.7}}}]}